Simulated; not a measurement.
{"formula": "GaZr4S8", "space_group": "F-43m", "property": "orbital make-up of the electronic states", "method": {"name": "r²SCAN, with Löwdin's projections of the states", "program": "our DFT code", "known_error": "In our tests on 61 crystals, our DFT code and VASP agreed within 0.05 eV on a centre and 1 point on a share nine times in ten, but another choice of orbitals often changes a share by 10 to 60% of itself, and typically moves a centre by 0.1 eV, or by 0.3 for an early metal's d and 0.7 for a metal's p."}, "notes": ["Our DFT code projects the states on free atoms' orbitals, made orthogonal by Löwdin's method, and our own script averages over energy, so counts and shares are approximate.", "A shell's centre is the mean energy of the middle 80% of its filled states, over all its element's atoms, and its marks are the means around their 10% and 90% points. Its count includes its share of the bonds, so a formally empty shell has one too.", "Energies are from the Fermi level, and states are counted down to −17 eV. A shell may have gaps between its marks, so its centre is a mean and needn't be a level. Weight in a distant band can pull a mark far out, and the centre too.", "Densities of states are of both spins, and are converged to about 5%, except beside narrow peaks and in dips. Those at the Fermi level are averaged over about 0.1 eV, so beside a steep edge they take in its tail.", "The rest of the states lies in shells that aren't named, such as most elements' outer s, or in no orbital, as between the atoms. Most metals' empty p shells aren't projected on, so their neighbours' counts and shares take in part of that weight."], "structure": {"cell": {"a": 10.472}, "sites": [["Ga", "4a", 0, 0, 0], ["Zr", "16e", 0.3803, 0.3803, 0.3803], ["S", "16e", 0.1286, 0.1286, 0.1286], ["S", "16e", 0.623, 0.623, 0.623]], "relaxed_in": "r²SCAN", "starting_structure": "a guess, made by putting other elements into another crystal's structure, and relaxing or resizing it with learned potentials"}, "values": {"filled_shells": {"Ga 4s": {"electrons_per_atom": 1.2, "centre_eV": -7.93, "lower_mark_eV": -15.0, "upper_mark_eV": -0.5}, "Ga 4p": {"electrons_per_atom": 1.5, "centre_eV": null, "lower_mark_eV": null, "upper_mark_eV": -3.7}, "Zr 4d": {"electrons_per_atom": 2.8, "centre_eV": null, "lower_mark_eV": null, "upper_mark_eV": -0.3}, "S 3p": {"electrons_per_atom": 4.6, "centre_eV": -4.25, "lower_mark_eV": -6.0, "upper_mark_eV": -2.8}}, "states_at_the_fermi_level_per_eV_per_atom": 0.5, "mean_states_per_eV_per_atom_in_ranges_from_the_fermi_level": {"−1.5 to 0 eV": 0.15, "−0.3 to 0 eV": 0.39, "0 to 0.3 eV": 0.55, "0 to 1.5 eV": 0.57}, "shares_at_the_fermi_level_percent": {"Zr 4d": 77, "S 3p": 13, "Ga 4s": 3, "Ga 4p": 2, "the rest": 6}, "states_at_the_fermi_level_per_eV_per_atom_of_its_element": {"Ga 4s": 0.17, "Ga 4p": 0.12, "Zr 4d": 1.23, "S 3p": 0.11}}, "ground_state": {"method": "r²SCAN", "program": "our DFT code", "energy_above_hull_meV_per_atom": 43, "magnetic_order": "none"}, "notes_on_the_results": {"notes": ["Part of Ga 4p lies far down, among the s bands, which pull its lower mark down to −14.4 eV, and can pull its centre too, which comes out at −8.21 eV, so neither is given as a value.", "Part of Zr 4d lies far down, among the s bands, which pull its lower mark down to −10.6 eV, and can pull its centre too, which comes out at −4.23 eV, so neither is given as a value.", "Within 1.5 eV of the Fermi level the density of states, per eV and atom and averaged over about 0.1 eV, is highest (0.68) at +1.10 eV. Within 1.5 eV of the Fermi level it is lowest (0.008) at the lower end of that range."]}, "run_times": {"this_property": ["Our DFT code, r²SCAN single point with density of states (13 atoms, 6×6×6 k-mesh, 11×11×11 k-mesh for the density of states): 16 s on 16 vCPUs (AMD EPYC)."]}}